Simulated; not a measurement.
{"property": "how strain changes a point defect's energies", "host": "wurtzite AlN", "formula": "AlN", "defect": "Be on a site of Al paired with Ti on a site of Al", "symbol": "Be_Al–Ti_Al", "method": "Plane-wave PAW DFT, in a supercell of 300 sites with one k-point at Γ, Gaussian smearing of 0.01 eV and no symmetry, at 0 K and without vibrations, dispersion or spin–orbit coupling. Each charge starts from its own lowest site, structure and spin, which a search of many sites, rebonded shapes and random moves had found in r²SCAN and HSE06, without strain and with an older build. HSE06 relaxed the atoms to 0.005 eV/Å without strain, and to 0.01 at each strain of the series. DD-r²SCAN and r²SCAN each moved the atoms again, without strain. Each method has its own lattice and elastic constants, and its cutoff's middle is 510 eV in HSE06, 570 eV in DD-r²SCAN and 570 eV in r²SCAN. DD-r²SCAN is a dielectric-dependent global hybrid on r²SCAN, whose 23.6% of exact exchange is the inverse of r²SCAN's optical permittivity. G₀W₀ gives only the slope of the host's gap, on r²SCAN's orbitals and lattice and among 6×6×2 k-points, and warned that its gap or screening isn't converged. Each relaxed cell was searched for lower electronic states, with an open shell's net spin held. A strained one starts from the unstrained structure and magnetic order, so another form may come lower under strain. Dipoles come from the stress less the perfect supercell's, averaged over the defect's own symmetry. Charged formation energies have Kumagai and Oba's correction, with r²SCAN's static permittivity and its slope in the strain. Their dipoles take the band edge's own slope, in place of the program's estimated offset.", "known_error": "Against measurements, and as a share of their mean size, HSE06 missed the volumes of 12 dopants in Si, Ge, GaAs and diamond by 20% on average, the pressure shifts of 16 levels in Si, Ge, GaAs and InP by 19%, and the traceless dipoles of 6 defects in Si and diamond by 26%, with every clear sign right. Most of those levels' shifts are largely the band's own. No other host was checked, and so no oxide or nitride.", "definitions": "Strain and stress are positive in tension. The conventional cell's a lies along x and its b in the plane of x and y, and tensors are listed as xx, yy, zz, yz, xz and xy. The elastic dipole is minus the formation energy's slope in the strain, with the atoms' chemical potentials fixed. The relaxation volume is that energy's slope in the pressure, where 1 Å³ is 6.24 meV/GPa. It's the crystal's change of volume at a fixed number of sites. An atom's listed neighbours are only its nearest, and may leave out bonds that are over about a tenth longer. A charged defect's values depend on where its electrons go, and have the Fermi level tied to the valence band's top unless they name the conduction band. Where a strain splits either edge, dipoles and slopes take its mean, while the series takes the highest valence state and the lowest conduction one. Under biaxial strain the crystal is a film on the named plane with a free face, and under uniaxial stress a bar along the named direction with free sides, both by linear elasticity. Slopes are for the printed orientation under each equivalent plane or direction. The series takes at each sign the one that lowers the energy most, as if the defect could turn. Each charge is oriented and turned by itself, so the difference of two charges' printed slopes needn't be a level's. The values hold only for the printed form and its copies under the host's symmetry. Any form on an unlike site or along an unlike bond (basal instead of along c, or the reverse) wasn't strained, though it can lie close in energy and have slopes of the other sign.", "notes": ["By the search it can also take the charge -2, at which it wasn't strained."], "host_crystal": {"space_group": "P6_3mc", "a_b_c_Å": {"HSE06": [3.105, 3.105, 4.968], "DD-r²SCAN": [3.094, 3.094, 4.951], "r²SCAN": [3.107, 3.107, 4.979]}, "volume_per_atom_Å3": {"HSE06": 10.37, "DD-r²SCAN": 10.26, "r²SCAN": 10.41}, "bulk_modulus_GPa": {"HSE06": 212, "DD-r²SCAN": 220, "r²SCAN": 210}, "elastic_constants_in_HSE06_GPa": {"C11": 406, "C12": 140, "C13": 110, "C33": 381, "C44": 123, "C66": 133}, "band_gap_eV": {"HSE06": 5.62, "DD-r²SCAN": 6.79, "r²SCAN": 4.91}, "gap_under_pressure_meV_per_GPa": {"HSE06": 43.7, "DD-r²SCAN": 43.8, "r²SCAN": 42.1, "G₀W₀": 47.5}, "dipole_to_add_per_unit_charge_for_the_conduction_band_in_HSE06_eV": [12.2, 12.2, 4.4, 0.0, 0.0, 0.0]}, "states": [{"charge": 1, "net_spin_μB": 1, "structure_in_HSE06": {"point_group_within_0.04_Å": "m", "in_words": "One Be has 3 N at 1.70 to 1.77 Å, and lies 0.41 Å from a site of Al, which in the perfect crystal has 4 neighbours at a mean 1.89 Å. One Ti has 4 N at 1.91 Å, and lies on a site of Al, which in the perfect crystal has 4 neighbours at a mean 1.89 Å. The largest moments, in μB, are 0.66 on N.", "nearest_atoms_Å": ["Ti 0.80 0.46 -1.05", "Be -0.80 -0.46 1.05", "N -2.24 0.42 0.89", "N -0.75 -2.15 0.89", "N 0.73 0.42 0.85", "N 2.38 -0.45 -1.61", "N -0.78 -0.45 -1.62", "N 0.80 2.29 -1.61", "N -0.75 -0.43 3.60"]}, "Bader_charges_and_volumes_in_HSE06": "Be +1.72 e and 1.8 Å³; Ti +2.11 e and 7.9 Å³; the perfect host's Al +2.48 e and 3.7 Å³; the perfect host's N -2.48 e and 17.0 Å³", "elastic_dipole_eV": {"HSE06": [-2.1, -2.1, 6.7, -0.1, -0.2, 0.1], "DD-r²SCAN": [-1.8, -1.9, 7.4, -0.1, -0.2, 0.1], "r²SCAN": [-1.7, -1.8, 6.5, -0.1, -0.2, 0.1]}, "relaxation_volume_Å3": {"HSE06": 0.9, "DD-r²SCAN": 1.2, "r²SCAN": 1.0}, "relaxation_volume_with_the_Fermi_level_at_the_conduction_band_Å3": {"HSE06": 7.9, "DD-r²SCAN": 8.2, "r²SCAN": 7.8}, "slopes_of_the_formation_energy": {"meV_per_%_of_biaxial_strain": {"(0 0 1)": {"HSE06": 81, "DD-r²SCAN": 79, "r²SCAN": 71}}, "meV_per_%_of_strain_under_uniaxial_stress": {"[1 0 0], [1 1 0]": {"HSE06": 28, "DD-r²SCAN": 27, "r²SCAN": 25}, "[0 1 0]": {"HSE06": 30, "DD-r²SCAN": 29, "r²SCAN": 26}}}}, {"charge": 0, "net_spin_μB": 0, "structure_in_HSE06": {"point_group_within_0.1_Å": "m", "in_words": "One Be has 4 N at 1.79 to 1.92 Å, and lies on a site of Al, which in the perfect crystal has 4 neighbours at a mean 1.89 Å. One Ti has 4 N at 1.86 to 1.96 Å, and lies on a site of Al, which in the perfect crystal has 4 neighbours at a mean 1.89 Å.", "nearest_atoms_Å": ["Be -0.77 0.45 -1.22", "Ti 0.77 -0.45 1.22", "N -2.25 -0.43 -1.73", "N -0.75 2.16 -1.73", "N 0.75 -0.43 -1.70", "N -0.78 0.45 0.71", "N 2.38 0.46 0.72", "N 0.79 -2.30 0.72", "N 0.80 -0.46 3.17"]}, "Bader_charges_and_volumes_in_HSE06": "Be +1.72 e and 1.7 Å³; Ti +2.12 e and 7.9 Å³", "elastic_dipole_eV": {"HSE06": [-1.9, -1.5, -4.4, 0.3, -0.5, 0.3], "DD-r²SCAN": [-1.5, -1.1, -4.2, 0.3, -0.5, 0.3], "r²SCAN": [-1.5, -1.1, -4.0, 0.3, -0.4, 0.3]}, "relaxation_volume_Å3": {"HSE06": -2.0, "DD-r²SCAN": -1.7, "r²SCAN": -1.8}, "slopes_of_the_formation_energy": {"meV_per_%_of_biaxial_strain": {"(0 0 1)": {"HSE06": 9, "DD-r²SCAN": 3, "r²SCAN": 4}}, "meV_per_%_of_strain_under_uniaxial_stress": {"[1 0 0], [0 1 0]": {"HSE06": 5, "DD-r²SCAN": 3, "r²SCAN": 3}, "[1 1 0]": {"HSE06": -1, "DD-r²SCAN": -4, "r²SCAN": -3}}}}, {"charge": -1, "net_spin_μB": 1, "structure_in_HSE06": {"point_group_within_0.04_Å": "m", "in_words": "One Be has 4 N at 1.80 to 1.88 Å, and lies on a site of Al, which in the perfect crystal has 4 neighbours at a mean 1.89 Å. One Ti has 4 N at 1.90 to 2.14 Å, and lies 0.26 Å from a site of Al, which in the perfect crystal has 4 neighbours at a mean 1.89 Å. The largest moments, in μB, are 0.82 on Ti.", "nearest_atoms_Å": ["Be -0.77 0.44 -1.12", "Ti 0.77 -0.44 1.12", "N -2.22 -0.46 -1.69", "N -0.71 2.15 -1.69", "N -0.84 0.49 0.70", "N 0.81 -0.47 -1.61", "N 2.52 0.47 0.73", "N 0.85 -2.42 0.73", "N 0.83 -0.48 3.25"]}, "Bader_charges_and_volumes_in_HSE06": "Be +1.72 e and 1.7 Å³; Ti +1.84 e and 9.0 Å³", "elastic_dipole_eV": {"HSE06": [6.8, 5.9, -9.1, 0.4, -0.7, -0.7], "DD-r²SCAN": [7.6, 6.7, -9.1, 0.4, -0.8, -0.8], "r²SCAN": [6.6, 5.8, -9.1, 0.4, -0.7, -0.7]}, "relaxation_volume_Å3": {"HSE06": 0.4, "DD-r²SCAN": 0.8, "r²SCAN": 0.3}, "relaxation_volume_with_the_Fermi_level_at_the_conduction_band_Å3": {"HSE06": -6.6, "DD-r²SCAN": -6.3, "r²SCAN": -6.4}, "slopes_of_the_formation_energy": {"meV_per_%_of_biaxial_strain": {"(0 0 1)": {"HSE06": -179, "DD-r²SCAN": -195, "r²SCAN": -175}}, "meV_per_%_of_strain_under_uniaxial_stress": {"[1 0 0], [0 1 0]": {"HSE06": -69, "DD-r²SCAN": -75, "r²SCAN": -68}, "[1 1 0]": {"HSE06": -53, "DD-r²SCAN": -57, "r²SCAN": -51}}}}], "levels": [{"transition": "(+1/0)", "notes": ["These charges' lowest forms are different centres, on unlike sites, along unlike axes or with their parts exchanged. So this level and its shifts hold only if the defect can move from one to the other.", "In r²SCAN it lies outside the gap."], "above_the_valence_band_eV": {"HSE06": 0.4, "DD-r²SCAN": 0.93, "r²SCAN": -0.06}, "growth_of_its_distance_from_the_valence_band_meV_per_GPa": {"HSE06": -18, "DD-r²SCAN": -18, "r²SCAN": -18}, "growth_of_its_distance_from_the_conduction_band_meV_per_GPa": {"HSE06": 62, "DD-r²SCAN": 62, "r²SCAN": 60}}, {"transition": "(0/-1)", "above_the_valence_band_eV": {"HSE06": 4.05, "DD-r²SCAN": 4.47, "r²SCAN": 3.72}, "growth_of_its_distance_from_the_valence_band_meV_per_GPa": {"HSE06": 15, "DD-r²SCAN": 16, "r²SCAN": 13}, "growth_of_its_distance_from_the_conduction_band_meV_per_GPa": {"HSE06": 28, "DD-r²SCAN": 28, "r²SCAN": 29}}], "agreement_of_the_methods": "Each of the defect's volumes and slopes has 3 methods. Of the 16 that aren't close to zero, they agree on every sign, and their range is a median 11% of the largest size. They agree on the order of the charges' volumes.", "series_in_HSE06": {"hydrostatic_pressure": {"volume_change_%": [-1.5, 0.0, 1.5], "pressure_GPa": [3.27, 0.0, -3.08], "band_gap_eV": [5.761, 5.623, 5.485], "charge_+1": {"change_in_formation_energy_meV": [16, 0, -21], "the_same_at_the_conduction_band_meV": [155, 0, -159], "mean_distance_from_Be_to_its_3_nearest_N_Å": [1.713, 1.722, 1.732], "mean_distance_from_Ti_to_its_4_nearest_N_Å": [1.902, 1.909, 1.915]}, "charge_0": {"change_in_formation_energy_meV": [-43, 0, 38], "mean_distance_from_Be_to_its_4_nearest_N_Å": [1.818, 1.832, 1.847], "mean_distance_from_Ti_to_its_4_nearest_N_Å": [1.906, 1.913, 1.919]}, "charge_-1": {"change_in_formation_energy_meV": [5, 0, -10], "mean_distance_from_Be_to_its_4_nearest_N_Å": [1.814, 1.828, 1.841], "mean_distance_from_Ti_to_its_3_nearest_N_Å": [1.968, 1.977, 1.985]}, "(+1/0)_between_different_centres_above_the_valence_band_eV": [0.345, 0.404, 0.463], "(0/-1)_above_the_valence_band_eV": [4.096, 4.049, 4.001]}, "biaxial_strain_on_(0 0 1)": {"strain_%": [-2.0, -1.0, 0.0, 1.0, 2.0], "stress_GPa": [-10.51, -5.05, 0.0, 4.65, 8.92], "volume_change_per_unit_strain": 1.42, "band_gap_eV": [6.014, 5.84, 5.623, 5.405, 5.189], "rise_of_the_valence_top_beyond_its_mean_slope_meV": [28, -2, 0, -4, -15], "charge_+1": {"change_in_formation_energy_meV": [-155, -88, 0, 72, 129], "the_same_at_the_conduction_band_meV": [236, 129, 0, -145, -305], "mean_distance_from_Be_to_its_3_nearest_N_Å": [1.687, 1.704, 1.722, 1.741, 1.76], "mean_distance_from_Ti_to_its_4_nearest_N_Å": [1.894, 1.901, 1.909, 1.917, 1.925]}, "charge_0": {"change_in_formation_energy_meV": [-47, -16, 0, 2, -10], "mean_distance_from_Be_to_its_4_nearest_N_Å": [1.81, 1.821, 1.832, 1.844, 1.857], "mean_distance_from_Ti_to_its_4_nearest_N_Å": [1.896, 1.904, 1.913, 1.922, 1.931]}, "charge_-1": {"change_in_formation_energy_meV": [302, 175, 0, -181, -367], "mean_distance_from_Be_to_its_4_nearest_N_Å": [1.801, 1.814, 1.828, 1.842, 1.858], "mean_distance_from_Ti_to_its_3_nearest_N_Å": [1.952, 1.964, 1.977, 1.99, 2.004]}, "(+1/0)_between_different_centres_above_the_valence_band_eV": [0.512, 0.476, 0.404, 0.333, 0.265], "(0/-1)_above_the_valence_band_eV": [4.397, 4.239, 4.049, 3.865, 3.691]}, "uniaxial_stress_along_[1 0 0]_unless_another_is_named": {"strain_%": [-1.0, 0.0, 1.0], "stress_GPa": [-3.53, 0.0, 3.35], "volume_change_per_unit_strain": 0.51, "band_gap_eV": [5.698, 5.623, 5.544], "charge_+1": {"direction": ["[0 1 0]", null, "[1 0 0]"], "change_in_formation_energy_meV": [-32, 0, 26], "the_same_at_the_conduction_band_meV": [43, 0, -53], "mean_distance_from_Be_to_its_3_nearest_N_Å": [1.717, 1.722, 1.729], "mean_distance_from_Ti_to_its_4_nearest_N_Å": [1.906, 1.909, 1.912]}, "charge_0": {"direction": ["[1 0 0]", null, "[1 1 0]"], "change_in_formation_energy_meV": [-8, 0, -4], "mean_distance_from_Be_to_its_4_nearest_N_Å": [1.828, 1.832, 1.837], "mean_distance_from_Ti_to_its_4_nearest_N_Å": [1.91, 1.913, 1.916]}, "charge_-1": {"direction": ["[1 1 0]", null, "[1 0 0]"], "change_in_formation_energy_meV": [50, 0, -72], "mean_distance_from_Be_to_its_4_nearest_N_Å": [1.823, 1.828, 1.833], "mean_distance_from_Ti_to_its_3_nearest_N_Å": [1.972, 1.977, 1.982]}, "(+1/0)_between_different_centres_above_the_valence_band_eV": [0.428, 0.404, 0.374], "(0/-1)_above_the_valence_band_eV": [4.106, 4.049, 3.98]}}, "run_times": ["HSE06 relaxation and search for lower states of the perfect supercell, in the DFT code (300 atoms): 30 s on one H100.", "HSE06 relaxation and search for lower states, in the DFT code, 3 runs (300 atoms): 35 to 59 s each on one H100.", "HSE06 relaxations and searches for lower states under strain of the perfect supercell, in the DFT code, 5 runs (300 atoms): 50 to 97 s each on one H200.", "HSE06 relaxations and searches for lower states under strain, in the DFT code, 3 runs (300 atoms): 228 to 350 s each on one H100.", "DD-r²SCAN relaxation and search for lower states of the perfect supercell, in the DFT code (300 atoms): 43 s on one H200.", "DD-r²SCAN relaxation and search for lower states, in the DFT code, 3 runs (300 atoms): 53 to 66 s each on one H100.", "r²SCAN relaxation and search for lower states of the perfect supercell, in the DFT code (300 atoms): 66 s on 16 vCPUs (AMD EPYC).", "r²SCAN relaxation and search for lower states, in the DFT code, 3 runs (300 atoms): 183 to 318 s each on 16 vCPUs (AMD EPYC 9755, Intel Xeon 6975P-C)."]}